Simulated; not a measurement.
{"film": "amorphous InGaZnO₄ of low density (5.24 g/cm³)", "defect": "one added Cl", "series": "Added Cl atoms in amorphous InGaZnO₄ of low density (5.24 g/cm³), from site to site", "method": "Plane-wave PAW DFT in our DFT code, at the one k-point (¼, ¼, ¼) and at the film's own fixed lattice. r²SCAN found the structures, with the middle of a smooth cutoff at 330 eV in the searches and then at 540 eV. HSE06, DD-PBE0 and HISS are single points at those structures, at 510 eV. DD-PBE0 has 1/ε∞ = 0.307 of exact exchange, by the film's calculated ε∞, and HISS is a double range-separated hybrid. An even number of electrons was relaxed without spin, and then tested for a lower magnetic state in r²SCAN, but not in the hybrids. \"HSE06, relaxed\" is no single point, but has each structure converged again in HSE06. At each charge DFT relaxed starting structures about the site. Where a first round of those gave a form of the wanted sort, with an even number of electrons, a learned potential proposed more. The lowest form of that sort was taken, which needn't be the lowest in the cell. Where hops were searched, it then settled, step by step, into any lower minimum that it reaches with its charge kept, either over less than 0.2 eV or, if that minimum is no hop away, by a way no higher than its lowest hop. The film wasn't annealed about it. Only the ion Cl⁻ was searched, between the film's atoms or in the place of an O that it pushes out. The first starts lay within about 3.5 Å of the chosen O, and were followed wherever they relaxed to. A hop moves the defect by over 1.5 Å, or changes which anions are bonded to each other. It keeps its charge all the way, and in r²SCAN has a barrier back of at least 0.15 eV. Ways on which the charge leaves for a band weren't aimed at, and don't count. A move of under 2.5 Å counts only if the ion both loses a metal and gains one. Changing places with an O was hardly searched. A hop may only cross the void that it's in, and leaving that can take several times as much, so the lowest doesn't show how mobile it is. A hop's barrier is r²SCAN's highest saddle over the start, with no zero-point energy or correction for images. Where it has several, those within 0.1 eV of that one were tested too, and some lower ones, as where its prefactor is large. Its rate adds the waiting time over any of them that lengthens the wait by a quarter or more in some method. An untested one may still be the slowest. A rate is along that one way, and counts no time in any minimum but the start. A hop's end may fall further. A single hop may be undone, so these aren't the activation energies of diffusion. Climbing-image nudged elastic bands (NEBs) ran towards the likeliest neighbouring minima. A saddle was sought at each hump, and any that converged was relaxed down both sides, until saddles, or NEBs with no hump, joined the two ends, or a few rounds had run. The lowest hops found are given, with each sort of end in turn. Rates are from harmonic transition-state theory with quantum modes and no thermal expansion, times Skodje and Truhlar's tunnelling factor for a parabolic barrier. A prefactor is one saddle's rate divided by exp(−barrier/kT), so it includes the zero-point energy, which the barrier leaves out. Every method's rate has r²SCAN's prefactor, in which any other mode within 15 cm⁻¹ of zero counts as 15. The modes are the whole cell's, at the lower cutoff. Structures and charges are r²SCAN's. A way that was still unjoined after a few rounds of NEBs was dropped, unless those put it under every joined hop, in which case more were run. In, Ga and Zn count as bonded to O, F or N within 2.65, 2.35 and 2.5 Å, and to Cl within 0.35 more. Two anions are bonded within 2.1 Å, or 2.3 with Cl. A metal's count of O leaves out an added O₂. Its bond to O is broken or made if it passes that length by 0.15 Å on both sides.", "film's_making": "The film is modelled by 8 cubic, periodic and stoichiometric cells of 168 atoms, with no surface and no hydrogen of their own. A learned potential cooled each from a melt, at 10 K/ps from 1,900 to 700 K, in a swollen box that it then released, which left it less dense, with wider voids. r²SCAN relaxed the cells to zero pressure, though a cube keeps a shear stress of about 1 GPa, and aged them: it put a vacancy (neutral, and +2) or a proton at each O, or a hydride beside each metal atom, relaxed, undid that and relaxed again, and kept any form that was over 0.04 eV lower with no O–O or metal–metal bond. A wider search can still find lower ones. A sputtered or ALD film isn't made so, and its structure may differ.", "known_errors": "At 14 sites of seven such defects in two compositions, r²SCAN's search was repeated with about twice the starts and paths. Two, of F and Cl in an O's place, found lower starts and hadn't ended. Of the others' 14 lowest barriers, eight stayed within 0.05 eV, and six fell, by 3 to 23%, so a lower hop is often missed. Converged again in cells four times as large, in r²SCAN at the lower cutoff, 13 barriers moved by 0.06 eV (root mean square; 4% of their mean), and one of them by about 20%. Another, which moves 26 atoms, didn't converge there. At the same structures, 94 r²SCAN barriers, none of them O₂'s, differed in VASP by 0.05 eV (root mean square; 4% of their mean), and the oxide ion's by 9%. Against the RPA at the same structures, 131 barriers of F, Cl, N₂ and the oxide ion differed by 8% in r²SCAN, 4% in HSE06, 5% in DD-PBE0 and 14% in HISS (root mean squares, over their mean of 1.3 eV). These defects' prefactors weren't tested, and nor was the harmonic approximation.", "lab_check": "We know of no measured barrier or rate that is surely this defect's, so these values are unchecked.", "cell": {"atoms": "In24 Ga24 Zn24 O96", "side_Å": 13.43, "film's_density_g/cm³": 5.24}, "site": "cell 7, site 142, an O that was chosen at random, apart from its cell's others", "charges": [{"charge": "−1", "start": {"it_is": "a chloride ion", "its_anions": [{"atom": "Cl", "its_metals_(and_how_many_O_each_has)": "Zn at 2.52 Å (3 O), In at 2.70 Å (5 O), In at 2.87 Å (5 O)", "Bader_charge_e": -0.7}]}, "search": "42 relaxations at neighbouring places, 47 NEBs and 48 saddles, some of which may be the same", "hops": [{"hop": "Cl moves to another place", "its_move_Å": 2.84, "its_metals": {"kept": "In", "lost": "InZn", "gained": "InZn"}, "saddles_on_the_way": 5, "at_the_highest": "a rearrangement on the way", "film's_change": {"furthest_move": "Cl by 2.84 Å", "move_over_0.5_Å": "1 Cl, 7 O, 3 Zn, 2 In and 1 Ga", "bonds_broken": "5 In–O and 2 Zn–O", "bonds_made": "3 In–O, 1 Ga–O and 3 Zn–O"}, "saddle": {"its_unstable_mode_moves_most": "O", "its_anions": [{"atom": "Cl", "its_metals_(and_how_many_O_each_has)": "In at 2.50 Å (4 O), Zn at 2.58 Å (4 O)", "Bader_charge_e": -0.67}], "moving_O's_metals": "Zn at 1.95 Å (4 O), In at 2.00 Å (4 O), Zn at 2.50 Å (4 O)", "atoms_within_3.5_Å_of_the_moving_O_xyz": "O 0.00 0.00 0.00; Zn 0.82 -1.71 0.46; In 1.16 1.16 -1.14; Zn -1.62 -0.96 -1.65; In 0.87 0.72 2.46; O 2.11 -0.88 1.78; O -2.56 -0.19 1.49; Cl -1.48 2.55 -0.80; O 1.51 -2.42 -1.26; O -0.54 -2.83 1.20; O 2.88 -0.02 -1.29; Zn -1.56 -1.61 2.29; O -0.59 -0.22 3.44", "imaginary_wavenumber_cm⁻¹": 170}, "end": {"it_is": "a chloride ion", "its_anions": [{"atom": "Cl", "its_metals_(and_how_many_O_each_has)": "Zn at 2.43 Å (4 O), In at 2.50 Å (4 O), In at 2.62 Å (4 O)", "Bader_charge_e": -0.64}]}, "end_over_the_start_eV": {"r²SCAN": 0.38, "HSE06": 0.34, "DD-PBE0": 0.34, "HISS": 0.36, "HSE06, relaxed": 0.34}, "barrier_eV": {"r²SCAN": 1.07, "HSE06": 0.91, "DD-PBE0": 0.86, "HISS": 0.8, "HSE06, relaxed": 0.89}, "barrier's_range_across_methods": {"eV": 0.27, "percent_of_their_mean": 30}, "zero-point_change_eV": 0.09, "rates": {"100 °C": {"prefactor_THz": 0.13, "log10_of_the_rate_per_second": {"r²SCAN": -3.3, "HSE06": -1.1, "DD-PBE0": -0.5, "HISS": 0.4, "HSE06, relaxed": -0.9}, "range_in_decades": 3.7}, "250 °C": {"prefactor_THz": 0.21, "log10_of_the_rate_per_second": {"r²SCAN": 1.0, "HSE06": 2.6, "DD-PBE0": 3.0, "HISS": 3.6, "HSE06, relaxed": 2.7}, "range_in_decades": 2.6}, "400 °C": {"prefactor_THz": 0.25, "log10_of_the_rate_per_second": {"r²SCAN": 3.4, "HSE06": 4.6, "DD-PBE0": 5.0, "HISS": 5.4, "HSE06, relaxed": 4.7}, "range_in_decades": 2.0}}, "notes": ["Much of the cell rearranges on the way, so its barrier and prefactor may depend strongly on the cell's size."]}, {"hop": "Cl moves to another place", "its_move_Å": 1.85, "its_metals": {"kept": "In", "lost": "InZn", "gained": "GaZn"}, "saddles_on_the_way": 6, "at_the_highest": "a rearrangement on the way", "film's_change": {"furthest_move": "O by 2.63 Å", "move_over_0.5_Å": "13 O, 1 Cl, 6 Zn, 3 In and 1 Ga", "bonds_broken": "6 In–O, 1 Ga–O and 9 Zn–O", "bonds_made": "4 In–O and 8 Zn–O"}, "saddle": {"its_unstable_mode_moves_most": "O", "its_anions": [{"atom": "Cl", "its_metals_(and_how_many_O_each_has)": "In at 2.68 Å (4 O), In at 2.84 Å (4 O)", "Bader_charge_e": -0.72}], "moving_O's_metals": "Ga at 1.77 Å (4 O), In at 2.08 Å (5 O)", "atoms_within_3.5_Å_of_the_moving_O_xyz": "O 0.00 0.00 0.00; Ga -0.38 1.70 -0.31; In -0.52 -1.95 0.52; O 1.53 -2.31 0.28; O -1.85 1.74 -1.38; O 1.12 2.39 -1.22; In -2.68 -0.16 -1.33; Cl -2.17 0.05 2.20; O -2.49 -1.96 -0.24; O 2.59 -0.14 -1.99; Ga 2.72 1.51 -1.20; O 0.06 -2.29 2.57; Zn -0.15 0.02 -3.45; O -0.96 3.32 0.54", "imaginary_wavenumber_cm⁻¹": 86}, "end": {"it_is": "a chloride ion", "its_anions": [{"atom": "Cl", "its_metals_(and_how_many_O_each_has)": "Ga at 2.26 Å (3 O), Zn at 2.56 Å (4 O), In at 2.94 Å (5 O)", "Bader_charge_e": -0.67}]}, "end_over_the_start_eV": {"r²SCAN": 1.13, "HSE06": 1.13, "DD-PBE0": 1.1, "HISS": 1.05, "HSE06, relaxed": 1.12}, "barrier_eV": {"r²SCAN": 1.47, "HSE06": 1.44, "DD-PBE0": 1.4, "HSE06, relaxed": 1.45}, "barrier's_range_across_methods": {"eV": 0.12, "percent_of_their_mean": 8}, "zero-point_change_eV": 0.06, "other_saddles_that_slow_it": [{"over_r²SCAN's_highest_eV": {"r²SCAN": -0.09, "HSE06": 0.04, "DD-PBE0": 0.1, "HISS": 0.2}, "imaginary_wavenumber_cm⁻¹": 43, "zero-point_change_eV": 0.0, "prefactor_THz": {"100 °C": 13.0, "250 °C": 13.0, "400 °C": 13.0}}], "rates": {"100 °C": {"prefactor_THz": 0.49, "log10_of_the_rate_per_second": {"r²SCAN": -8.2, "HSE06": -7.9, "DD-PBE0": -7.5, "HISS": -7.9, "HSE06, relaxed": -7.9}, "range_in_decades": 0.7}, "250 °C": {"prefactor_THz": 0.65, "log10_of_the_rate_per_second": {"r²SCAN": -2.4, "HSE06": -2.2, "DD-PBE0": -1.9, "HISS": -2.0, "HSE06, relaxed": -2.2}, "range_in_decades": 0.5}, "400 °C": {"prefactor_THz": 0.74, "log10_of_the_rate_per_second": {"r²SCAN": 0.8, "HSE06": 1.0, "DD-PBE0": 1.2, "HISS": 1.3, "HSE06, relaxed": 1.0}, "range_in_decades": 0.5}}, "notes": ["Its rates count the other saddle given too, while the barrier and the prefactor beside them are those of r²SCAN's highest alone. A height over it is from single points at both saddles, as the search left them, with spin tested only at a narrow gap. Relaxed HSE06 takes HSE06's.", "Much of the cell rearranges on the way, so its barrier and prefactor may depend strongly on the cell's size."]}], "barriers_of_the_other_hops_that_were_found,_in_r²SCAN_at_the_lower_cutoff_eV": [1.63, 1.95, 3.03], "notes": ["While its hops were searched, it settled 0.10 eV under the first search's lowest form, in r²SCAN, and they start from there."]}], "note_on_the_runs": "A run of rough relaxations has up to four, with the time of all and the steps of the longest.", "run_times": ["rough r²SCAN relaxations of a search, in our DFT code, 12 runs (169 atoms): 222 to 1,188 s each on 4 vCPUs (AMD EPYC, Intel Xeon).", "rough r²SCAN bands, with their saddles and descents, in our DFT code, 47 runs (169 atoms): 167 to 8,574 s each on 4 vCPUs (AMD EPYC, AMD EPYC 9755, Intel Xeon).", "r²SCAN saddle search and single point, in our DFT code, 2 runs (169 atoms): 553 to 714 s each on 8 vCPUs (Intel Xeon).", "single points in HSE06, DD-PBE0, HISS, with the search for lower states, in our DFT code, 4 runs (169 atoms): 41 to 64 s each on one H100.", "HSE06 saddle search and single point, in our DFT code, 2 runs (169 atoms): 38 to 43 s each on one H100.", "r²SCAN relaxation and single point, in our DFT code, 2 runs (169 atoms): 597 to 609 s each on 8 vCPUs (Intel Xeon).", "HSE06 relaxation and single point, in our DFT code, 2 runs (169 atoms): 27 to 35 s each on one H100.", "the whole cell's rough r²SCAN force constants, by finite differences, in our DFT code, 6 runs (169 atoms): 177 to 211 s each on one H100.", "single points in r²SCAN, HSE06, DD-PBE0, HISS, with the search for lower states, in our DFT code, 5 runs (169 atoms): 42 to 63 s each on one H100."]}